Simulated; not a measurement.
{"material": "Imm2 Cu₂GeTe₃(101) on Pmn2₁ Cu₂CdSiSe₄(110)", "family": "metals on semiconductors and insulators", "design": {"substrate": "Cu2CdSiSe4", "film": "Cu2GeTe3", "fit": 1}, "method": "One abrupt interface between two stoichiometric slabs in vacuum, at 0 K, with the film strained to the substrate. Indices are on the axes of each space group's standard setting. Each crystal was relaxed beforehand in r²SCAN+rVV10 in VASP. The learned potential PET-MAD ranked its faces and endings, and with D3 chose the arrangement, and but for magnetic metals and some other magnets set the film's thinning and inner displacements and each slab's far face, which DFT holds as they are. r²SCAN+rVV10 in our DFT code (PAW, 480 eV, dipole correction) relaxed up to 6 Å on each side of the interface, and the same atoms of each slab alone, for up to three pairs of endings. The values are those of the pair with the highest work of separation less the cost of its two cuts, which is the potential's less what the bare slabs gain in DFT. Band edges are those of the unstrained bulk crystals in HSE06, plus any spin–orbit shift from r²SCAN in VASP, lined up by the atoms' potentials in each slab's middle, and followed to the interface along any field there.", "check_against_measurements": {"summary": "The barriers were compared with published measurements on 249 pairs, whatever face was measured and with a pair's two barriers related by its measured gap, and were 0.45 eV off for electrons and 0.53 for holes (root mean square), with the largest misses on wide gaps. Their differences between two substrates under one metal beat predicting none, though for electrons only narrowly without the gaps of over 5 eV, but those between two metals on one substrate didn't: they were 0.44 eV off against 0.38, though 70% of those measured at 0.2 eV or more had the right sign. The works were compared with those of 62 pairs, mostly from liquid drops on ceramics or glass and then raised by 28% (the median by which the solid metals' calculated surface energies exceed their liquids' measured surface tensions), and were 0.76 J/m² too high on average, most of all on nitrides, SiC and diamond, and their differences were worse than predicting none (1.04 against 0.54 J/m²). The dipole is unchecked. Where two metals' barriers were calculated to differ by 0.65 eV or more, the measured difference was typically a third of that, so a ranking of metals is the calculation's, and may not hold in real contacts. The 25 electron barriers that were calculated at 0.6 eV or less, with 1.5 eV or more for holes, were 0.5 eV too low on average. About a fifth of the library was added after this comparison: most of its magnets, ordered alloys and semimetals, every crystal of over 24 atoms, and those with Pr, Nd or a noble gas. Eleven electron barriers with those metals, seven of them Cr's, were then 0.77 eV off, or 0.43 without Cr on BN, which was 2.2 eV too low. Three more were stopped unfinished.", "properties": {"electron barrier": {"bar": "missed, with an error in a change of substrate of 0.63 eV, against a bar of 0.40 and 1.31 for predicting no change", "least_change_taken_as_resolved": "0.65 eV"}, "hole barrier": {"bar": "missed, with an error in a change of substrate of 0.80 eV, against a bar of 0.40 and 1.71 for predicting no change", "least_change_taken_as_resolved": "0.8 eV"}}, "failed": {"a barrier's change between two metals on one substrate": "an error of 0.44 eV, against a bar of 0.40 and 0.38 for predicting no change", "work of separation": "an error in a change of 1.04 J/m², against a bar of 0.45 and 0.54 for predicting no change"}}, "known_limit": "Against measurements of liquid metals on crystals with a gap, this method's works of separation did worse than predicting no change. They are those of ideal, clean faces, and can be many times the measured ones, above all on diamond, SiC and nitrides.", "warnings": ["Nothing tests how far the two crystals would react in time, or whether this interface could be grown. Other faces, endings or oxygen contents can give very different values."], "caution": "Some of these results are doubtful; see the notes after them.", "substrate": {"formula": "Cu2CdSiSe4", "space_group": "Pmn2_1", "lattice_lengths_A": [7.989, 6.775, 6.556], "face": "(110)", "cells_in_the_ending": 1, "outer_planes_before_relaxing": "CdSe, CuSe at 0.4 Å, CuSe at 1.3 Å, SiSe at 1.8 Å", "on_the_relaxed_bare_face": "each element's outermost atom lies at a depth of 0.0 Å for Se, 0.8 Å for Cd, 1.0 Å for Cu and 1.7 Å for Si", "hse06_gap_eV": 1.57, "r2scan_rvv10_gap_without_spin_orbit_coupling_eV": 0.8, "spin_orbit_coupling_included": true, "bare_ionisation_energy_eV": 5.45, "bare_electron_affinity_eV": 3.88}, "film": {"formula": "Cu2GeTe3", "space_group": "Imm2", "lattice_lengths_A": [4.28, 12.592, 5.886], "face": "(101)", "cells_in_the_ending": 1, "outer_planes_before_relaxing": "Cu₂Ge, Te₃ at 0.9 Å", "on_the_relaxed_bare_face": "each element's outermost atom lies at a depth of 0.0 Å for Ge, 1.1 Å for Cu and 1.3 Å for Te", "note": "The lattice lengths are the unstrained crystal's, and the bare levels the strained film's.", "bare_work_function_eV": 4.6}, "fit": "3 cells of Cu₂GeTe₃(101) on 2 of Cu₂CdSiSe₄(110), with [010] along [1-11], in 137.4 Å² and 232 atoms; the film is strained by +4.0% and −4.0% in the plane and +0.1% along its normal", "values": {"electron_barrier_eV": 0.75, "hole_barrier_eV": 0.82, "work_of_separation_J_per_m2": 0.44, "shortest_distance_across_A": 2.38, "interface_dipole_eV": -0.03}, "standard_errors": {}, "definitions": {"electron_barrier_eV": "The substrate's conduction edge less the Fermi level.", "hole_barrier_eV": "The Fermi level less the substrate's valence edge.", "work_of_separation_J_per_m2": "The energy to part the interface into two relaxed slabs, with the film still strained.", "shortest_distance_across_A": "The shortest distance between an atom of the substrate and one of the film.", "interface_dipole_eV": "How far joining raises the film's levels against the substrate's, from where a common vacuum level puts them."}, "search": ["the learned potential PET-MAD, with D3's dispersion, relaxed 32 placings, and has a work of separation of 0.44 J/m² for this one", "Cu₂CdSiSe₄ ends, before relaxing and in one cell of its face, in CdSe, CuSe at 0.4 Å, CuSe at 1.3 Å, SiSe at 1.8 Å", "Cu₂GeTe₃ ends, before relaxing and in one cell of its face, in Cu₂Ge, Te₃ at 0.9 Å"], "other_endings": [], "bonding": "shortest distance across 2.38 Å (Ge–Cu, the film's atom first); contacts within 1.17 times their covalent radii and 0.7 Å of both atoms' shortest: Ge–Cu 0.7 per nm² at 2.38 Å, Cu–Se 2.2 per nm² at 2.44–2.54 Å, Ge–Se 0.7 per nm² at 2.55 Å, Ge–Cd 0.7 per nm² at 2.58 Å, Cu–Cu 0.7 per nm² at 2.59 Å, Te–Cu 0.7 per nm² at 2.60 Å, Cu–Cd 0.7 per nm² at 2.84 Å, Te–Cd 0.7 per nm² at 2.95 Å", "structure": {"cell_A": [[6.556, 10.475, 0.0], [-6.556, 10.475, 0.0], [0.0, 0.0, 51.2]], "symbols": "Cd Se Cu Se Cu Se Si Se Se Si Se Cu Se Cu Se Cd Cd Se Cu Se Cu Se Si Se Se Si Se Cu Se Cu Se Cd Cd Se Cu Se Cu Se Si Se Se Si Se Cu Se Cu Se Cd Cd Se Cu Se Cu Se Si Se Se Si Se Cu Se Cu Se Cd Cd Se Cu Se Cu Se Si Se Se Si Se Cu Se Cu Se Cd Cd Se Cu Se Cu Se Si Se Se Si Se Cu Se Cu Se Cd Cd Se Cu Se Cu Se Si Se Se Si Se Cu Se Cu Se Cd Cd Se Cu Se Cu Se Si Se Se Si Se Cu Se Cu Se Cd Cd Se Cu Se Cu Se Si Se Se Si Se Cu Se Cu Se Cd Cd Se Cu Se Cu Se Si Se Se Si Se Cu Se Cu Se Cd Te Te Te Ge Cu Cu Te Te Te Ge Cu Cu Te Te Te Ge Cu Cu Te Te Te Ge Cu Cu Te Te Te Ge Cu Cu Te Te Te Ge Cu Cu Te Te Te Ge Cu Cu Te Te Te Ge Cu Cu Te Te Te Ge Cu Cu Te Te Te Ge Cu Cu Te Te Te Ge Cu Cu Te Te Te Ge Cu Cu", "substrate_atoms": 160, "positions_from_the_learned_potential_A": [[-6.28, 10.16, 7.38], [2.7, 9.76, 6.58], [-3.14, 11.72, 7.63], [-0.94, 12.43, 7.1], [0.37, 6.19, 8.5], [2.52, 6.28, 7.7], [3.23, 8.33, 8.28], [-1.02, 18.62, 8.38], [-4.36, 13.23, 8.95], [-0.09, 13.04, 9.12], [-1.01, 15.09, 9.5], [-3.46, 15.4, 9.54], [2.4, 9.07, 10.32], [-0.01, 9.3, 10.24], [-0.66, 11.56, 10.79], [-3.32, 11.58, 10.76], [-0.02, 16.0, 11.78], [2.63, 5.51, 11.8], [3.28, 7.8, 12.18], [-0.89, 18.5, 12.2], [0.0, 1.91, 12.95], [-4.17, 12.44, 13.16], [-3.33, 14.56, 13.49], [-1.04, 14.43, 13.64], [2.24, 8.82, 14.08], [-0.05, 19.16, 14.23], [-0.89, 10.8, 14.55], [-3.28, 10.86, 14.77], [2.39, 4.74, 15.52], [0.0, 4.97, 15.54], [-0.65, 17.73, 15.92], [3.25, 7.24, 15.94], [-0.02, 11.62, 16.95], [-3.93, 11.61, 16.96], [-3.28, 13.89, 17.35], [-0.89, 14.12, 17.37], [0.0, 8.0, 18.11], [2.39, 8.06, 18.33], [3.23, 10.18, 18.65], [5.52, 10.05, 18.81], [2.24, 4.43, 19.25], [-0.05, 14.78, 19.4], [-0.89, 16.89, 19.72], [3.28, 6.48, 19.94], [-4.17, 10.84, 20.69], [0.0, 0.59, 20.71], [-0.65, 13.35, 21.09], [-3.3, 13.33, 21.11], [-0.02, 17.71, 22.11], [2.63, 7.23, 22.13], [3.28, 9.51, 22.51], [5.67, 9.73, 22.53], [0.0, 3.62, 23.28], [-4.17, 14.15, 23.5], [3.23, 5.79, 23.82], [-1.04, 16.14, 23.97], [-4.32, 10.53, 24.41], [6.5, 10.4, 24.57], [-0.89, 12.51, 24.89], [-3.28, 12.57, 25.11], [2.39, 6.46, 25.85], [0.0, 6.68, 25.87], [-0.68, 19.42, 26.24], [3.22, 8.94, 26.27], [-0.06, 13.43, 27.25], [-3.97, 13.35, 27.28], [-3.3, 15.61, 27.71], [-0.92, 15.9, 27.68], [-0.02, 9.62, 28.51], [2.39, 9.69, 28.69], [-3.28, 11.86, 28.88], [-1.02, 11.74, 29.03], [2.26, 6.34, 29.53], [-0.09, 16.56, 29.72], [-0.75, 18.61, 30.39], [3.39, 8.32, 30.53], [-4.24, 12.79, 30.8], [0.02, 2.61, 30.43], [-0.66, 14.92, 31.21], [-3.29, 15.34, 31.38], [0.27, 10.16, 7.38], [-3.86, 9.76, 6.58], [3.42, 11.72, 7.63], [-0.94, 1.95, 7.1], [0.37, 16.66, 8.5], [2.52, 16.75, 7.7], [-3.33, 8.33, 8.28], [-1.02, 8.14, 8.38], [2.19, 13.23, 8.95], [-0.09, 2.56, 9.12], [-1.01, 4.61, 9.5], [3.09, 15.4, 9.54], [-4.15, 9.07, 10.32], [-0.01, 19.77, 10.24], [-0.66, 1.08, 10.79], [3.24, 11.58, 10.76], [-0.02, 5.53, 11.78], [2.63, 15.99, 11.8], [-3.28, 7.8, 12.18], [-0.89, 8.02, 12.2], [0.0, 12.39, 12.95], [2.39, 12.44, 13.16], [3.23, 14.56, 13.49], [-1.04, 3.95, 13.64], [-4.32, 8.82, 14.08], [-0.05, 8.69, 14.23], [5.67, 10.8, 14.55], [3.28, 10.86, 14.77], [2.39, 15.22, 15.52], [0.0, 15.44, 15.54], [-0.65, 7.25, 15.92], [-3.3, 7.24, 15.94], [-0.02, 1.15, 16.95], [2.63, 11.61, 16.96], [3.28, 13.89, 17.35], [-0.89, 3.64, 17.37], [0.0, 18.48, 18.11], [-4.17, 8.06, 18.33], [-3.33, 10.18, 18.65], [-1.04, 10.05, 18.81], [2.24, 14.91, 19.25], [-0.05, 4.3, 19.4], [-0.89, 6.42, 19.72], [-3.28, 6.48, 19.94], [2.39, 10.84, 20.69], [0.0, 11.06, 20.71], [-0.65, 2.87, 21.09], [3.25, 13.33, 21.11], [-0.02, 7.24, 22.11], [-3.93, 7.23, 22.13], [-3.28, 9.51, 22.51], [-0.89, 9.73, 22.53], [0.0, 14.1, 23.28], [2.39, 14.15, 23.5], [-3.33, 5.79, 23.82], [-1.04, 5.66, 23.97], [2.24, 10.53, 24.41], [-0.05, 10.4, 24.57], [-0.89, 2.04, 24.89], [3.28, 12.57, 25.11], [2.39, 16.93, 25.85], [0.0, 17.16, 25.87], [-0.66, 8.96, 26.27], [-3.31, 8.94, 26.27], [-0.09, 2.83, 27.32], [2.59, 13.31, 27.27], [3.29, 15.57, 27.7], [-0.88, 5.37, 27.68], [-0.16, 19.95, 28.52], [-4.28, 9.82, 28.63], [3.12, 11.84, 28.95], [5.42, 11.62, 29.08], [2.21, 16.69, 29.51], [-0.03, 6.12, 29.68], [-0.82, 8.17, 30.29], [-3.06, 8.18, 29.75], [2.35, 12.41, 30.98], [-0.06, 12.47, 31.13], [-0.59, 4.65, 31.32], [3.2, 14.87, 31.09], [-5.74, 11.44, 44.62], [-3.53, 15.06, 44.55], [-1.36, 4.49, 44.59], [-3.57, 12.6, 43.76], [0.8, 5.58, 43.69], [5.24, 12.57, 43.7], [-1.39, 15.92, 41.15], [-5.69, 9.09, 41.12], [-3.48, 12.45, 41.04], [0.77, 3.15, 40.29], [5.27, 10.07, 40.23], [3.06, 6.55, 40.22], [-3.5, 10.04, 37.66], [-1.4, 13.5, 37.7], [0.89, 2.93, 37.61], [-1.35, 11.16, 36.45], [-3.52, 14.59, 36.84], [-5.64, 11.0, 36.64], [-5.78, 10.92, 34.06], [-3.63, 14.56, 34.19], [-1.29, 10.96, 32.85], [-3.63, 12.12, 33.15], [0.85, 18.93, 33.64], [-1.32, 15.58, 33.47], [0.81, 7.95, 44.62], [3.02, 11.57, 44.55], [-1.36, 11.47, 44.59], [2.98, 9.11, 43.76], [0.8, 12.57, 43.69], [-1.32, 9.08, 43.7], [5.16, 12.43, 41.15], [0.87, 5.6, 41.12], [3.08, 8.96, 41.04], [0.77, 10.13, 40.29], [-1.29, 6.58, 40.23], [3.06, 13.53, 40.22], [2.93, 6.5, 37.66], [5.29, 10.07, 37.65], [0.85, 10.01, 37.63], [-1.44, 18.11, 36.81], [3.08, 10.97, 36.78], [0.84, 7.64, 36.66], [0.81, 7.61, 34.08], [2.92, 10.97, 34.23], [-1.44, 18.01, 34.13], [2.93, 8.7, 32.86], [0.73, 5.19, 33.34], [5.13, 12.11, 33.94], [0.81, 14.94, 44.62], [-3.53, 8.07, 44.55], [-1.36, 18.45, 44.59], [2.98, 16.09, 43.76], [0.8, 19.55, 43.69], [-1.32, 16.07, 43.7], [-1.39, 8.94, 41.15], [0.87, 12.58, 41.12], [3.08, 15.94, 41.04], [0.77, 17.11, 40.29], [-1.29, 13.56, 40.23], [-3.5, 10.04, 40.22], [2.96, 13.34, 37.74], [-1.34, 6.69, 37.67], [0.94, 17.02, 37.6], [-1.44, 4.17, 37.11], [-3.48, 7.71, 36.65], [0.81, 14.56, 37.1], [0.74, 14.51, 34.59], [-3.4, 7.61, 34.07], [-1.34, 4.06, 34.52], [2.91, 15.55, 33.54], [0.76, 12.18, 33.66], [-1.27, 8.37, 32.76]], "relaxed_positions_A": [[-6.28, 10.16, 7.38], [2.7, 9.76, 6.58], [-3.14, 11.72, 7.63], [-0.94, 12.43, 7.1], [0.37, 6.19, 8.5], [2.52, 6.28, 7.7], [3.23, 8.33, 8.28], [-1.02, 18.62, 8.38], [-4.36, 13.23, 8.95], [-0.09, 13.04, 9.12], [-1.01, 15.09, 9.5], [-3.46, 15.4, 9.54], [2.4, 9.07, 10.32], [-0.01, 9.3, 10.24], [-0.66, 11.56, 10.79], [-3.32, 11.58, 10.76], [-0.02, 16.0, 11.78], [2.63, 5.51, 11.8], [3.28, 7.8, 12.18], [-0.89, 18.5, 12.2], [0.0, 1.91, 12.95], [-4.17, 12.44, 13.16], [-3.33, 14.56, 13.49], [-1.04, 14.43, 13.64], [2.24, 8.82, 14.08], [-0.05, 19.16, 14.23], [-0.89, 10.8, 14.55], [-3.28, 10.86, 14.77], [2.39, 4.74, 15.52], [0.0, 4.97, 15.54], [-0.65, 17.73, 15.92], [3.25, 7.24, 15.94], [-0.02, 11.62, 16.95], [-3.93, 11.61, 16.96], [-3.28, 13.89, 17.35], [-0.89, 14.12, 17.37], [0.0, 8.0, 18.11], [2.39, 8.06, 18.33], [3.23, 10.18, 18.65], [5.52, 10.05, 18.81], [2.24, 4.43, 19.25], [-0.05, 14.78, 19.4], [-0.89, 16.89, 19.72], [3.28, 6.48, 19.94], [-4.17, 10.84, 20.69], [0.0, 0.59, 20.71], [-0.65, 13.35, 21.09], [-3.3, 13.33, 21.11], [-0.02, 17.71, 22.11], [2.63, 7.23, 22.13], [3.28, 9.51, 22.51], [5.67, 9.73, 22.53], [0.0, 3.62, 23.28], [-4.17, 14.15, 23.5], [3.23, 5.79, 23.82], [-1.04, 16.14, 23.97], [-4.32, 10.53, 24.41], [6.5, 10.4, 24.57], [-0.89, 12.51, 24.89], [-3.28, 12.57, 25.11], [2.39, 6.46, 25.85], [0.0, 6.68, 25.87], [-0.67, 19.42, 26.24], [3.23, 8.95, 26.28], [-0.05, 13.42, 27.26], [-3.95, 13.35, 27.28], [-3.29, 15.63, 27.7], [-0.91, 15.88, 27.67], [-0.01, 9.63, 28.53], [2.4, 9.69, 28.69], [-3.28, 11.87, 28.89], [-1.01, 11.75, 29.06], [2.27, 6.34, 29.53], [-0.09, 16.56, 29.71], [-0.77, 18.6, 30.36], [3.37, 8.3, 30.54], [-4.23, 12.81, 30.81], [0.01, 2.59, 30.45], [-0.67, 14.92, 31.21], [-3.3, 15.36, 31.42], [0.27, 10.16, 7.38], [-3.86, 9.76, 6.58], [3.42, 11.72, 7.63], [-0.94, 1.95, 7.1], [0.37, 16.66, 8.5], [2.52, 16.75, 7.7], [-3.33, 8.33, 8.28], [-1.02, 8.14, 8.38], [2.19, 13.23, 8.95], [-0.09, 2.56, 9.12], [-1.01, 4.61, 9.5], [3.09, 15.4, 9.54], [-4.15, 9.07, 10.32], [-0.01, 19.77, 10.24], [-0.66, 1.08, 10.79], [3.24, 11.58, 10.76], [-0.02, 5.53, 11.78], [2.63, 15.99, 11.8], [-3.28, 7.8, 12.18], [-0.89, 8.02, 12.2], [0.0, 12.39, 12.95], [2.39, 12.44, 13.16], [3.23, 14.56, 13.49], [-1.04, 3.95, 13.64], [-4.32, 8.82, 14.08], [-0.05, 8.69, 14.23], [5.67, 10.8, 14.55], [3.28, 10.86, 14.77], [2.39, 15.22, 15.52], [0.0, 15.44, 15.54], [-0.65, 7.25, 15.92], [-3.3, 7.24, 15.94], [-0.02, 1.15, 16.95], [2.63, 11.61, 16.96], [3.28, 13.89, 17.35], [-0.89, 3.64, 17.37], [0.0, 18.48, 18.11], [-4.17, 8.06, 18.33], [-3.33, 10.18, 18.65], [-1.04, 10.05, 18.81], [2.24, 14.91, 19.25], [-0.05, 4.3, 19.4], [-0.89, 6.42, 19.72], [-3.28, 6.48, 19.94], [2.39, 10.84, 20.69], [0.0, 11.06, 20.71], [-0.65, 2.87, 21.09], [3.25, 13.33, 21.11], [-0.02, 7.24, 22.11], [-3.93, 7.23, 22.13], [-3.28, 9.51, 22.51], [-0.89, 9.73, 22.53], [0.0, 14.1, 23.28], [2.39, 14.15, 23.5], [-3.33, 5.79, 23.82], [-1.04, 5.66, 23.97], [2.24, 10.53, 24.41], [-0.05, 10.4, 24.57], [-0.89, 2.04, 24.89], [3.28, 12.57, 25.11], [2.39, 16.93, 25.85], [0.0, 17.16, 25.87], [-0.66, 8.97, 26.27], [-3.31, 8.95, 26.28], [-0.07, 2.83, 27.31], [2.6, 13.32, 27.26], [3.29, 15.59, 27.69], [-0.88, 5.37, 27.68], [-0.14, 19.97, 28.51], [-4.27, 9.83, 28.64], [3.12, 11.84, 28.95], [5.43, 11.62, 29.08], [2.22, 16.67, 29.53], [-0.03, 6.12, 29.68], [-0.83, 8.16, 30.29], [-3.06, 8.15, 29.71], [2.36, 12.4, 31.0], [-0.06, 12.47, 31.17], [-0.57, 4.65, 31.33], [3.24, 14.86, 31.11], [-5.78, 11.42, 44.62], [-3.57, 15.04, 44.54], [-1.4, 4.47, 44.58], [-3.61, 12.58, 43.76], [0.76, 5.56, 43.68], [5.2, 12.55, 43.7], [-1.43, 15.9, 41.14], [-5.73, 9.07, 41.12], [-3.52, 12.43, 41.03], [0.73, 3.13, 40.28], [5.23, 10.05, 40.22], [3.02, 6.53, 40.21], [-3.55, 10.02, 37.66], [-1.4, 13.51, 37.71], [0.87, 2.91, 37.61], [-1.42, 11.16, 36.49], [-3.53, 14.59, 36.85], [-5.68, 10.99, 36.61], [-5.8, 10.93, 34.05], [-3.62, 14.55, 34.23], [-1.2, 10.94, 32.94], [-3.58, 12.1, 33.17], [0.85, 18.95, 33.67], [-1.33, 15.57, 33.46], [0.77, 7.93, 44.62], [2.98, 11.54, 44.54], [-1.4, 11.45, 44.58], [2.94, 9.09, 43.76], [0.76, 12.54, 43.68], [-1.36, 9.06, 43.7], [5.12, 12.41, 41.14], [0.83, 5.57, 41.12], [3.04, 8.94, 41.03], [0.73, 10.11, 40.28], [-1.33, 6.55, 40.22], [3.02, 13.51, 40.21], [2.9, 6.49, 37.66], [5.27, 10.06, 37.65], [0.81, 10.01, 37.61], [-1.45, 18.1, 36.8], [3.05, 10.96, 36.79], [0.83, 7.63, 36.64], [0.83, 7.59, 34.08], [2.94, 10.96, 34.26], [-1.42, 18.0, 34.11], [2.94, 8.71, 32.85], [0.75, 5.16, 33.37], [5.12, 12.13, 33.97], [0.77, 14.91, 44.62], [-3.57, 8.05, 44.54], [-1.4, 18.43, 44.58], [2.94, 16.07, 43.76], [0.76, 19.53, 43.68], [-1.36, 16.05, 43.7], [-1.43, 8.92, 41.14], [0.83, 12.56, 41.12], [3.04, 15.92, 41.03], [0.73, 17.09, 40.28], [-1.33, 13.54, 40.22], [-3.54, 10.02, 40.21], [2.92, 13.32, 37.74], [-1.34, 6.7, 37.68], [0.93, 17.01, 37.59], [-1.46, 4.17, 37.14], [-3.48, 7.7, 36.66], [0.8, 14.57, 37.09], [0.74, 14.51, 34.59], [-3.4, 7.63, 34.08], [-1.36, 4.07, 34.54], [2.9, 15.57, 33.56], [0.87, 12.23, 33.57], [-1.25, 8.37, 32.78]], "largest_force_eV_per_A": 0.037}, "notes_on_the_results": {"warnings": ["The joined cell has rearranged, moving an atom of Te in Cu₂GeTe₃ by 1.3 Å, and another search could end elsewhere."]}, "run_times": ["structure search with the learned potential PET-MAD and D3 (232 atoms): 589 s on 16 vCPUs (AMD EPYC).", "r²SCAN+rVV10 potentials and edges of a bulk crystal in our DFT code (16 atoms): 9 s on 16 vCPUs (AMD EPYC).", "HSE06 band edges of a bulk crystal in our DFT code (16 atoms): 16 s on 16 vCPUs (AMD EPYC).", "r²SCAN+rVV10 relaxation of a slab in our DFT code, 3 runs (72 to 232 atoms): 132 to 869 s each on 16 vCPUs (AMD EPYC).", "r²SCAN+rVV10 single point of a slab in our DFT code, 2 runs (160 to 232 atoms): 594 to 1,404 s each on 60 vCPUs (AMD EPYC).", "r²SCAN+rVV10 single point of a slab in our DFT code (72 atoms): 165 s on 16 vCPUs (AMD EPYC)."]}